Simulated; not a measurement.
{"material": "amorphous Si₉₂Mg₈ oxide", "family": "silicate, aluminate and oxynitride glasses", "design": {"Al": 0, "Mg": 8, "Sr": 0, "La": 0, "Y": 0, "Sc": 0, "Ta": 0, "Ti": 0, "nitrogen": 0}, "nominal_atomic_percent": {"Si": 31.51, "Mg": 2.74, "O": 65.75}, "method": "One small cell of this glass, which a learned potential quenched from the melt. r²SCAN in the DFT code relaxed the atoms without spin, in a cell whose volume the potential had set, and HSE06 was run on the result. A gap lies between a cell's highest filled and lowest empty levels at Γ, so tail and defect states count. The formation energy is from the elements' crystals and O₂ and N₂ molecules, with no correction. The quench is many orders of magnitude faster than any real melt's, and the glass has no hydrogen or pores, so a deposited film may be denser or lighter. This composition may crystallise or unmix when it is really melted.", "check_against_measurements": "None of these values has been checked against measurements.", "atoms_in_the_cell": {"Mg": 2, "O": 52, "Si": 25}, "shows_crystalline_order": false, "formation_energy_ev_per_atom": -2.907, "r2scan_gap_ev": 4.341, "hse06_gap_ev": 5.425, "relaxation": {"converged": true, "steps": 5, "energy_change_ev": -0.077, "largest_force_left_ev_per_angstrom": 0.059}, "structure_from_the_learned_potential": {"cubic_cell_side_angstrom": 10.559, "positions_angstrom": {"Mg": [[7.949, 7.62, 3.121], [5.566, 10.496, 8.664]], "O": [[5.394, 9.769, 2.193], [4.189, 6.132, 8.813], [3.863, 5.61, 4.478], [0.294, 10.529, 6.919], [0.265, 3.484, 9.338], [6.408, 10.074, 10.501], [4.573, 8.657, 8.444], [6.181, 9.449, 4.815], [9.752, 9.905, 0.99], [8.0, 3.301, 3.46], [4.273, 8.119, 3.641], [0.39, 0.871, 9.84], [1.918, 1.799, 8.043], [1.044, 6.879, 2.229], [4.001, 7.703, 6.155], [8.618, 5.008, 9.443], [8.781, 4.932, 5.365], [4.214, 3.605, 9.284], [2.234, 2.363, 0.163], [0.37, 6.07, 8.964], [8.393, 1.238, 10.32], [7.065, 1.328, 2.036], [8.536, 9.384, 3.365], [10.335, 5.047, 0.873], [2.032, 7.633, 7.802], [3.986, 2.917, 4.599], [0.571, 9.373, 3.149], [8.392, 9.745, 6.332], [4.047, 4.395, 6.738], [7.241, 7.919, 1.381], [9.203, 9.764, 8.889], [0.267, 4.845, 3.671], [9.98, 7.17, 4.281], [2.033, 1.326, 5.427], [7.474, 1.134, 4.719], [4.823, 7.968, 0.289], [6.31, 4.515, 0.108], [1.955, 7.563, 4.585], [2.898, 10.059, 7.145], [7.351, 5.904, 3.437], [4.348, 3.225, 1.383], [5.856, 1.89, 10.24], [9.541, 1.146, 2.958], [6.214, 0.426, 7.008], [4.014, 0.251, 4.136], [6.304, 4.655, 8.095], [6.634, 6.877, 9.29], [6.144, 4.286, 5.116], [0.533, 5.808, 6.292], [2.083, 4.402, 1.871], [10.076, 7.984, 7.251], [2.473, 1.923, 2.788]], "Si": [[10.164, 5.647, 4.95], [4.666, 4.692, 8.172], [9.582, 0.124, 10.161], [9.723, 10.089, 2.624], [5.075, 7.359, 9.379], [9.624, 9.53, 7.328], [3.122, 1.598, 4.247], [1.763, 0.662, 6.879], [4.976, 9.578, 3.737], [3.531, 7.175, 4.692], [0.758, 5.269, 2.153], [6.973, 1.003, 0.474], [10.193, 4.904, 9.812], [2.745, 2.962, 1.573], [7.051, 5.284, 9.411], [0.761, 7.818, 3.53], [1.227, 2.186, 9.473], [0.618, 6.847, 7.568], [7.53, 4.619, 4.307], [7.057, 10.499, 5.75], [8.036, 1.709, 3.326], [3.298, 8.505, 7.351], [5.174, 3.346, 0.013], [6.026, 8.815, 1.042], [4.543, 4.296, 5.188]]}}, "structure_relaxed_by_dft": {"cubic_cell_side_angstrom": 10.559, "positions_angstrom": {"Mg": [[7.945, 7.584, 3.093], [5.616, 10.448, 8.672]], "O": [[5.4, 9.801, 2.205], [4.188, 6.112, 8.851], [3.888, 5.624, 4.467], [0.306, 10.506, 6.935], [0.255, 3.483, 9.331], [6.412, 10.079, 10.522], [4.566, 8.64, 8.44], [6.166, 9.469, 4.83], [9.733, 9.873, 0.996], [8.033, 3.296, 3.468], [4.291, 8.133, 3.624], [0.368, 0.864, 9.84], [1.915, 1.786, 8.054], [1.048, 6.879, 2.219], [4.014, 7.707, 6.137], [8.616, 5.029, 9.452], [8.773, 4.949, 5.366], [4.251, 3.58, 9.261], [2.21, 2.367, 0.163], [0.373, 6.058, 8.938], [8.393, 1.22, 10.331], [7.086, 1.323, 2.067], [8.512, 9.358, 3.334], [10.348, 5.059, 0.858], [2.023, 7.628, 7.768], [3.973, 2.935, 4.608], [0.566, 9.371, 3.151], [8.401, 9.742, 6.323], [4.054, 4.429, 6.741], [7.197, 7.9, 1.382], [9.195, 9.754, 8.885], [0.242, 4.839, 3.645], [9.98, 7.165, 4.257], [2.029, 1.333, 5.436], [7.49, 1.144, 4.752], [4.786, 8.011, 0.295], [6.298, 4.544, 0.102], [1.969, 7.562, 4.567], [2.904, 10.055, 7.131], [7.333, 5.866, 3.393], [4.332, 3.233, 1.364], [5.883, 1.905, 10.273], [9.559, 1.125, 2.971], [6.216, 0.42, 7.018], [4.012, 0.27, 4.155], [6.318, 4.7, 8.094], [6.617, 6.904, 9.327], [6.159, 4.272, 5.123], [0.536, 5.802, 6.269], [2.084, 4.406, 1.865], [10.065, 7.968, 7.236], [2.47, 1.929, 2.791]], "Si": [[10.153, 5.646, 4.93], [4.689, 4.696, 8.17], [9.569, 0.104, 10.17], [9.708, 10.074, 2.634], [5.052, 7.355, 9.411], [9.623, 9.52, 7.329], [3.118, 1.611, 4.255], [1.759, 0.654, 6.882], [4.979, 9.6, 3.746], [3.544, 7.186, 4.673], [0.761, 5.275, 2.149], [6.983, 1.006, 0.509], [10.192, 4.906, 9.805], [2.738, 2.964, 1.572], [7.054, 5.317, 9.418], [0.76, 7.819, 3.522], [1.2, 2.176, 9.474], [0.611, 6.838, 7.54], [7.536, 4.613, 4.297], [7.061, 10.5, 5.76], [8.067, 1.697, 3.354], [3.301, 8.5, 7.333], [5.19, 3.356, 0.012], [6.005, 8.822, 1.063], [4.56, 4.316, 5.19]]}}, "run_times": ["a learned potential's quench at 7 K/ps in LAMMPS, 4 melts to a run, 4 runs (400 atoms): 4,184 to 5,241 s each on 4 vCPUs (AMD EPYC).", "a learned potential's quench of 6 small cells in LAMMPS (79 atoms): 211 s on 4 vCPUs (AMD EPYC).", "r²SCAN relaxation, 6 runs (79 to 81 atoms): 16 to 62 s each on 16 vCPUs (AMD EPYC).", "r²SCAN single point, 6 runs (79 to 81 atoms): 5 to 10 s each on 16 vCPUs (AMD EPYC, Intel Xeon).", "HSE06 single point, 6 runs (79 to 81 atoms): 14 to 28 s each on 16 vCPUs (AMD EPYC)."]}